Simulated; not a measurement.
{"material": "Im-3m Ta(100) on Fm-3m GeTe(100)", "family": "metals on semiconductors and insulators", "design": {"substrate": "GeTe Fm-3m", "film": "Ta", "fit": 1}, "method": "One abrupt interface between two stoichiometric slabs in vacuum, at 0 K, with the film strained to the substrate. Indices are on the axes of each space group's standard setting. Each crystal was relaxed beforehand in r²SCAN+rVV10 in VASP. The learned potential PET-MAD ranked its faces and endings, and with D3 chose the arrangement, and but for magnetic metals and some other magnets set the film's thinning and inner displacements and each slab's far face, which DFT holds as they are. r²SCAN+rVV10 in our DFT code (PAW, 480 eV, dipole correction) relaxed up to 6 Å on each side of the interface, and the same atoms of each slab alone, for up to three pairs of endings. The values are those of the pair with the highest work of separation less the cost of its two cuts, which is the potential's less what the bare slabs gain in DFT. Band edges are those of the unstrained bulk crystals in HSE06, plus any spin–orbit shift from r²SCAN in VASP, lined up by the atoms' potentials in each slab's middle, and followed to the interface along any field there.", "check_against_measurements": {"summary": "The barriers were compared with published measurements on 249 pairs, whatever face was measured and with a pair's two barriers related by its measured gap, and were 0.45 eV off for electrons and 0.53 for holes (root mean square), with the largest misses on wide gaps. Their differences between two substrates under one metal beat predicting none, though for electrons only narrowly without the gaps of over 5 eV, but those between two metals on one substrate didn't: they were 0.44 eV off against 0.38, though 70% of those measured at 0.2 eV or more had the right sign. The works were compared with those of 62 pairs, mostly from liquid drops on ceramics or glass and then raised by 28% (the median by which the solid metals' calculated surface energies exceed their liquids' measured surface tensions), and were 0.76 J/m² too high on average, most of all on nitrides, SiC and diamond, and their differences were worse than predicting none (1.04 against 0.54 J/m²). The dipole is unchecked. Where two metals' barriers were calculated to differ by 0.65 eV or more, the measured difference was typically a third of that, so a ranking of metals is the calculation's, and may not hold in real contacts. The 25 electron barriers that were calculated at 0.6 eV or less, with 1.5 eV or more for holes, were 0.5 eV too low on average. About a fifth of the library was added after this comparison: most of its magnets, ordered alloys and semimetals, every crystal of over 24 atoms, and those with Pr, Nd or a noble gas. Eleven electron barriers with those metals, seven of them Cr's, were then 0.77 eV off, or 0.43 without Cr on BN, which was 2.2 eV too low. Three more were stopped unfinished.", "properties": {"electron barrier": {"bar": "missed, with an error in a change of substrate of 0.63 eV, against a bar of 0.40 and 1.31 for predicting no change", "least_change_taken_as_resolved": "0.65 eV"}, "hole barrier": {"bar": "missed, with an error in a change of substrate of 0.80 eV, against a bar of 0.40 and 1.71 for predicting no change", "least_change_taken_as_resolved": "0.8 eV"}}, "failed": {"a barrier's change between two metals on one substrate": "an error of 0.44 eV, against a bar of 0.40 and 0.38 for predicting no change", "work of separation": "an error in a change of 1.04 J/m², against a bar of 0.45 and 0.54 for predicting no change"}}, "known_limit": "Against measurements of liquid metals on crystals with a gap, this method's works of separation did worse than predicting no change. They are those of ideal, clean faces, and can be many times the measured ones, above all on diamond, SiC and nitrides. Our DFT code often warns that a k-mesh, which is shifted off Γ, lacks the crystal's symmetry. For 107 bulk crystals with that warning, the HSE06 gaps were within 0.1 eV of VASP's. Its effect on the slabs is untested.", "warnings": ["Spin–orbit coupling may close or invert GeTe's gap, which these edges don't allow for, so they may be out by a few tenths of an eV.", "Nothing tests how far the two crystals would react in time, or whether this interface could be grown. Other faces, endings or oxygen contents can give very different values."], "caution": "Some of these results are doubtful; see the notes after them.", "substrate": {"formula": "GeTe", "space_group": "Fm-3m", "lattice_lengths_A": [5.945, 5.945, 5.945], "face": "(100)", "cells_in_the_ending": 1, "outer_planes_before_relaxing": "GeTe, GeTe at 3.0 Å", "on_the_relaxed_bare_face": "each element's outermost atom lies at a depth of 0.0 Å for Te and 0.2 Å for Ge", "hse06_gap_eV": 0.28, "r2scan_rvv10_gap_without_spin_orbit_coupling_eV": 0.12, "spin_orbit_coupling_included": true, "bare_ionisation_energy_eV": 4.32, "bare_electron_affinity_eV": 4.04}, "film": {"formula": "Ta", "space_group": "Im-3m", "lattice_lengths_A": [3.294, 3.294, 3.294], "face": "(100)", "cells_in_the_ending": 1, "outer_planes_before_relaxing": "Ta, Ta at 1.6 Å", "note": "The lattice lengths are the unstrained crystal's, and the bare levels the strained film's.", "bare_work_function_eV": 3.87}, "fit": "8 cells of Ta(100) on 5 of GeTe(100), with [011] along [01-3], in 88.3 Å² and 136 atoms; the film is strained by +0.9% and +0.9% in the plane and −1.2% along its normal", "values": {"electron_barrier_eV": 0.42, "hole_barrier_eV": -0.14, "work_of_separation_J_per_m2": 3.48, "shortest_distance_across_A": 2.51, "interface_dipole_eV": -0.59}, "standard_errors": {"electron_barrier_eV": 0.2, "hole_barrier_eV": 0.2, "interface_dipole_eV": 0.2}, "definitions": {"electron_barrier_eV": "The substrate's conduction edge less the Fermi level.", "hole_barrier_eV": "The Fermi level less the substrate's valence edge.", "work_of_separation_J_per_m2": "The energy to part the interface into two relaxed slabs, with the film still strained.", "shortest_distance_across_A": "The shortest distance between an atom of the substrate and one of the film.", "interface_dipole_eV": "How far joining raises the film's levels against the substrate's, from where a common vacuum level puts them.", "standard_errors": "Rough allowances for tied endings, a field in a slab, charge in r²SCAN's bands or a semimetal's gap on the k-mesh. They aren't statistical, and leave out the method's own error."}, "search": ["the learned potential PET-MAD, with D3's dispersion, relaxed 32 placings, and has a work of separation of 3.61 J/m² for this one", "GeTe ends, before relaxing and in one cell of its face, in GeTe, GeTe at 3.0 Å"], "other_endings": [], "bonding": "shortest distance across 2.51 Å (Ta–Ge, the film's atom first); contacts within 1.17 times their covalent radii and 0.7 Å of both atoms' shortest: Ta–Ge 28.3 per nm² at 2.51–2.89 Å, Ta–Te 14.7 per nm² at 2.86–3.35 Å", "structure": {"cell_A": [[4.204, 8.407, 0.0], [-8.407, 4.204, 0.0], [0.0, 0.0, 46.08]], "symbols": "Ge Te Ge Te Ge Te Ge Te Ge Te Ge Te Ge Te Ge Te Ge Te Ge Te Ge Te Ge Te Ge Te Ge Te Ge Te Ge Te Ge Te Ge Te Ge Te Ge Te Ge Te Ge Te Ge Te Ge Te Ge Te Ge Te Ge Te Ge Te Ge Te Ge Te Ge Te Ge Te Ge Te Ge Te Ge Te Ge Te Ge Te Ge Te Ge Te Ge Te Ta Ta Ta Ta Ta Ta Ta Ta Ta Ta Ta Ta Ta Ta Ta Ta Ta Ta Ta Ta Ta Ta Ta Ta Ta Ta Ta Ta Ta Ta Ta Ta Ta Ta Ta Ta Ta Ta Ta Ta Ta Ta Ta Ta Ta Ta Ta Ta Ta Ta Ta Ta Ta Ta Ta Ta", "substrate_atoms": 80, "positions_from_the_learned_potential_A": [[-2.1, 6.47, 6.8], [-4.2, 4.08, 6.63], [-4.21, 4.3, 9.46], [-2.1, 6.2, 9.58], [-2.1, 6.31, 12.6], [-4.2, 4.2, 12.6], [-4.2, 4.2, 15.58], [-2.1, 6.31, 15.58], [-2.1, 6.31, 18.55], [-4.2, 4.2, 18.55], [-4.2, 4.2, 21.52], [-2.1, 6.31, 21.52], [-2.1, 6.52, 24.36], [-4.17, 4.15, 24.44], [-3.24, 3.56, 28.7], [-2.66, 6.75, 27.41], [-2.1, 10.68, 6.8], [-4.2, 8.29, 6.63], [-4.21, 8.5, 9.46], [-2.1, 10.41, 9.58], [-2.1, 10.51, 12.6], [-4.2, 8.41, 12.6], [-4.2, 8.41, 15.58], [-2.1, 10.51, 15.58], [-2.1, 10.51, 18.55], [-4.2, 8.41, 18.55], [-4.2, 8.41, 21.52], [-2.1, 10.51, 21.52], [-2.08, 10.74, 24.38], [-4.24, 8.35, 24.43], [-5.12, 9.04, 28.66], [-2.08, 10.52, 28.19], [-6.3, 6.47, 6.8], [-4.2, 12.49, 6.63], [-0.0, 0.09, 9.46], [-6.3, 6.2, 9.58], [-6.31, 6.31, 12.6], [0.0, 0.0, 12.6], [0.0, 0.0, 15.58], [-6.31, 6.31, 15.58], [-6.31, 6.31, 18.55], [0.0, 0.0, 18.55], [0.0, 0.0, 21.52], [-6.31, 6.31, 21.52], [-6.33, 6.51, 24.34], [-4.19, 12.58, 24.42], [-7.75, 5.15, 28.69], [-5.72, 5.85, 27.39], [2.1, 6.47, 6.8], [0.0, 4.08, 6.63], [-0.0, 4.3, 9.46], [2.1, 6.2, 9.58], [2.1, 6.31, 12.6], [0.0, 4.2, 12.6], [0.0, 4.2, 15.58], [2.1, 6.31, 15.58], [2.1, 6.31, 18.55], [0.0, 4.2, 18.55], [0.0, 4.2, 21.52], [2.1, 6.31, 21.52], [2.13, 6.5, 24.34], [0.0, 4.15, 24.53], [0.02, 4.21, 28.69], [2.57, 6.89, 27.42], [-2.1, 2.27, 6.8], [0.0, 8.29, 6.63], [-0.0, 8.5, 9.46], [-2.1, 2.0, 9.58], [-2.1, 2.1, 12.6], [0.0, 8.41, 12.6], [0.0, 8.41, 15.58], [-2.1, 2.1, 15.58], [-2.1, 2.1, 18.55], [0.0, 8.41, 18.55], [0.0, 8.41, 21.52], [-2.1, 2.1, 21.52], [-2.08, 2.32, 24.36], [0.01, 8.33, 24.44], [-0.62, 7.47, 28.69], [-2.52, 1.54, 27.39], [-6.29, 7.36, 39.45], [-4.19, 6.31, 38.04], [-6.28, 7.36, 36.38], [-4.18, 6.31, 34.72], [-6.29, 7.33, 33.12], [-4.18, 6.31, 31.48], [-6.39, 7.22, 29.86], [-4.19, 11.57, 39.45], [-2.08, 10.51, 38.04], [-4.18, 11.57, 36.38], [-2.08, 10.52, 34.72], [-4.19, 11.53, 33.1], [-2.08, 10.52, 31.46], [-4.23, 11.4, 29.83], [-5.24, 4.21, 39.45], [-3.13, 3.16, 38.04], [-5.23, 4.21, 36.38], [-3.13, 3.16, 34.72], [-5.27, 4.22, 33.1], [-3.17, 3.25, 31.51], [-5.4, 4.26, 29.83], [-2.09, 5.26, 39.45], [0.02, 4.21, 38.04], [-2.08, 5.26, 36.38], [0.02, 4.21, 34.72], [-2.07, 5.29, 33.12], [0.02, 4.21, 31.51], [-1.98, 5.4, 29.87], [-3.14, 8.41, 39.45], [-1.03, 7.36, 38.04], [-3.13, 8.41, 36.38], [-1.03, 7.36, 34.72], [-3.1, 8.41, 33.1], [-0.93, 7.41, 31.5], [-2.97, 8.36, 29.83], [0.02, 9.46, 39.45], [2.12, 8.41, 38.04], [0.02, 9.46, 36.38], [2.12, 8.41, 34.72], [0.03, 9.5, 33.1], [2.12, 8.41, 31.48], [0.07, 9.63, 29.83], [-1.03, 2.11, 39.45], [-7.34, 5.26, 38.04], [-1.03, 2.11, 36.38], [-7.34, 5.26, 34.72], [-1.06, 2.12, 33.12], [-7.43, 5.22, 31.5], [-1.17, 2.21, 29.86], [1.07, 6.31, 39.45], [-5.24, 9.46, 38.04], [1.07, 6.31, 36.38], [-5.23, 9.46, 34.72], [1.1, 6.3, 33.12], [-5.19, 9.37, 31.49], [1.21, 6.21, 29.86]], "relaxed_positions_A": [[-2.1, 6.47, 6.8], [-4.2, 4.08, 6.63], [-4.21, 4.3, 9.46], [-2.1, 6.2, 9.58], [-2.1, 6.31, 12.6], [-4.2, 4.2, 12.6], [-4.2, 4.2, 15.58], [-2.1, 6.31, 15.58], [-2.1, 6.31, 18.55], [-4.2, 4.2, 18.55], [-4.2, 4.2, 21.52], [-2.1, 6.31, 21.52], [-2.08, 6.51, 24.36], [-4.19, 4.18, 24.43], [-3.26, 3.58, 28.7], [-2.65, 6.77, 27.43], [-2.1, 10.68, 6.8], [-4.2, 8.29, 6.63], [-4.21, 8.5, 9.46], [-2.1, 10.41, 9.58], [-2.1, 10.51, 12.6], [-4.2, 8.41, 12.6], [-4.2, 8.41, 15.58], [-2.1, 10.51, 15.58], [-2.1, 10.51, 18.55], [-4.2, 8.41, 18.55], [-4.2, 8.41, 21.52], [-2.1, 10.51, 21.52], [-2.08, 10.71, 24.38], [-4.22, 8.41, 24.43], [-5.12, 9.03, 28.69], [-2.09, 10.52, 28.22], [-6.3, 6.47, 6.8], [-4.2, 12.49, 6.63], [-0.0, 0.09, 9.46], [-6.3, 6.2, 9.58], [-6.31, 6.31, 12.6], [0.0, 0.0, 12.6], [0.0, 0.0, 15.58], [-6.31, 6.31, 15.58], [-6.31, 6.31, 18.55], [0.0, 0.0, 18.55], [0.0, 0.0, 21.52], [-6.31, 6.31, 21.52], [-6.32, 6.52, 24.37], [-4.19, 12.61, 24.43], [-7.77, 5.14, 28.69], [-5.73, 5.84, 27.41], [2.1, 6.47, 6.8], [0.0, 4.08, 6.63], [-0.0, 4.3, 9.46], [2.1, 6.2, 9.58], [2.1, 6.31, 12.6], [0.0, 4.2, 12.6], [0.0, 4.2, 15.58], [2.1, 6.31, 15.58], [2.1, 6.31, 18.55], [0.0, 4.2, 18.55], [0.0, 4.2, 21.52], [2.1, 6.31, 21.52], [2.12, 6.49, 24.35], [-0.0, 4.2, 24.64], [0.01, 4.21, 28.81], [2.58, 6.87, 27.43], [-2.1, 2.27, 6.8], [0.0, 8.29, 6.63], [-0.0, 8.5, 9.46], [-2.1, 2.0, 9.58], [-2.1, 2.1, 12.6], [0.0, 8.41, 12.6], [0.0, 8.41, 15.58], [-2.1, 2.1, 15.58], [-2.1, 2.1, 18.55], [0.0, 8.41, 18.55], [0.0, 8.41, 21.52], [-2.1, 2.1, 21.52], [-2.07, 2.32, 24.37], [-0.01, 8.39, 24.44], [-0.61, 7.48, 28.7], [-2.55, 1.55, 27.41], [-6.29, 7.36, 39.53], [-4.19, 6.31, 38.11], [-6.29, 7.36, 36.46], [-4.19, 6.31, 34.8], [-6.3, 7.33, 33.2], [-4.19, 6.31, 31.53], [-6.37, 7.21, 29.89], [-4.19, 11.56, 39.53], [-2.09, 10.51, 38.11], [-4.19, 11.56, 36.46], [-2.08, 10.51, 34.8], [-4.19, 11.53, 33.17], [-2.08, 10.51, 31.57], [-4.24, 11.41, 29.87], [-5.24, 4.21, 39.53], [-3.14, 3.16, 38.11], [-5.24, 4.21, 36.46], [-3.14, 3.16, 34.8], [-5.27, 4.21, 33.17], [-3.16, 3.24, 31.55], [-5.39, 4.27, 29.88], [-2.09, 5.26, 39.53], [0.01, 4.21, 38.11], [-2.08, 5.26, 36.46], [0.02, 4.21, 34.8], [-2.08, 5.29, 33.2], [0.02, 4.21, 31.68], [-2.01, 5.41, 29.9], [-3.14, 8.41, 39.53], [-1.04, 7.36, 38.11], [-3.14, 8.41, 36.46], [-1.03, 7.36, 34.8], [-3.1, 8.41, 33.17], [-0.96, 7.39, 31.55], [-2.98, 8.36, 29.87], [0.01, 9.46, 39.53], [2.12, 8.41, 38.11], [0.02, 9.46, 36.46], [2.12, 8.41, 34.8], [0.02, 9.49, 33.17], [2.12, 8.41, 31.53], [0.07, 9.62, 29.87], [-1.04, 2.11, 39.53], [-7.34, 5.26, 38.11], [-1.03, 2.11, 36.46], [-7.34, 5.26, 34.8], [-1.06, 2.11, 33.2], [-7.42, 5.23, 31.55], [-1.18, 2.18, 29.89], [1.06, 6.31, 39.53], [-5.24, 9.46, 38.11], [1.07, 6.31, 36.46], [-5.24, 9.46, 34.8], [1.1, 6.3, 33.2], [-5.21, 9.38, 31.55], [1.21, 6.23, 29.9]], "largest_force_eV_per_A": 0.05}, "notes_on_the_results": {"warnings": ["The Fermi level has reached r²SCAN's own valence band, whose carriers hold it back, so the barriers are less sure. The edges are read just behind the relaxed atoms.", "A negative barrier's size isn't reliable, since the edges were corrected after the charge had settled, and the k-mesh misses the band's extremum. It means that there is little or no barrier, and that the other is about the gap.", "The joined cell has rearranged, moving an atom of Ge in GeTe by 1.7 Å, and another search could end elsewhere.", "The crystals have begun to react or mix, and the values include that. These atoms have lost at least half of their shortest bonds to their own crystal, and are bonded to the other: 1 Ge of GeTe (from Te to Ta)."]}, "run_times": ["structure search with the learned potential PET-MAD and D3 (136 atoms): 203 s on 16 vCPUs (AMD EPYC).", "r²SCAN+rVV10 potentials and edges of a bulk crystal in our DFT code (2 atoms): 3 s on 16 vCPUs (AMD EPYC).", "HSE06 band edges of a bulk crystal in our DFT code (2 atoms): 5 s on 16 vCPUs (AMD EPYC).", "r²SCAN+rVV10 relaxation of a slab in our DFT code, 3 runs (56 to 136 atoms): 52 to 562 s each on 16 vCPUs (AMD EPYC, Intel Xeon).", "r²SCAN+rVV10 single point of a slab in our DFT code (136 atoms): 246 s on 60 vCPUs (AMD EPYC).", "r²SCAN+rVV10 single point of a slab in our DFT code, 2 runs (56 to 80 atoms): 60 to 109 s each on 16 vCPUs (AMD EPYC, Intel Xeon)."]}